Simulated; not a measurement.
{"film": "amorphous In–Ga–Zn oxide (In:Ga:Zn = 4:1:1)", "defect": "one added O", "series": "Added O atoms in amorphous In–Ga–Zn oxide (In:Ga:Zn = 4:1:1), from site to site", "method": "Plane-wave PAW DFT in our DFT code, at the one k-point (¼, ¼, ¼) and at the film's own fixed lattice. r²SCAN found the structures, with the middle of a smooth cutoff at 330 eV in the searches and then at 540 eV. HSE06, DD-PBE0 and HISS are single points at those structures, at 510 eV. DD-PBE0 has 1/ε∞ = 0.257 of exact exchange, by the film's calculated ε∞, and HISS is a double range-separated hybrid. An even number of electrons was relaxed without spin, and then tested for a lower magnetic state in r²SCAN, but in the hybrids only at a peroxide's saddles with a narrow gap. \"HSE06, relaxed\" is no single point, but has each structure converged again in HSE06. At each charge DFT relaxed starting structures about the site. Where a first round of those gave a form of the wanted sort, with an even number of electrons, a learned potential proposed more. The lowest form of that sort was taken, which needn't be the lowest in the cell. Where hops were searched, it then settled, step by step, into any lower minimum that it reaches with its charge kept, either over less than 0.2 eV or, if that minimum is no hop away, by a way no higher than its lowest hop. The film wasn't annealed about it. At −2 the added O is an oxide ion like the rest, and is taken to be the one that is left over when all O are matched to the perfect film's sites by the least movement. At 0 two O are bonded, as a peroxide. The first starts lay within about 3.5 Å of the chosen O, and were followed wherever they relaxed to. The charge −1, which has one hole within 4.2 Å of the added O, was searched from their forms. A single hole counts as trapped if two atoms have at least 0.45 of its spin in r²SCAN, by Hirshfeld's moments. r²SCAN tends to spread a hole, and to distort the film too little about it. It may find none where a hybrid would, and the hybrids' single points may bind one too weakly. That, or a missed form, would make the correlation energy U too low. So a hole was also relaxed in HSE06 directly, with the metals pushed back from one O near the defect, and the spin set there. It began from r²SCAN's lowest minimum, or from the form with no hole, and r²SCAN's starts may include its result. In \"HSE06, relaxed\", levels and comparisons between sites take the lower of the two forms, unless that hole went over 4.2 Å away. Where it's over 0.1 eV the lower, those comparisons leave out the other methods' values that involve this charge, as a film's means always do. They leave out those values in every method where HSE06's hole didn't stay at the defect, and r²SCAN's lies over 0.2 eV above one that spread or went elsewhere. A hop moves the defect by over 1.5 Å, or changes which anions are bonded to each other. It keeps its charge all the way, and in r²SCAN has a barrier back of at least 0.15 eV. Ways on which the charge leaves for a band weren't aimed at, and don't count. An oxide ion often moves by pushing on the next, so any O within 3 Å of it may make that move. But where the spare's own place moves no more than 1.5 Å, it's called a rearrangement, and isn't ranked among the ion's hops. A peroxide's paths were searched without spin, so a lower one on which its two holes part would be missed. A hop's barrier is r²SCAN's highest saddle over the start, with no zero-point energy or correction for images. Where it has several, those within 0.1 eV of that one were tested too, and some lower ones, as where its prefactor is large. So was every saddle at which a peroxide's bond is over 1.6 Å long, or shared with a third O, as the hybrids raise those. Its rate adds the waiting time over any of them that lengthens the wait by a quarter or more in some method. An untested one may still be the slowest. A rate is along that one way, and counts no time in any minimum but the start. A hop's end may fall further. A single hop may be undone, so these aren't the activation energies of diffusion. Climbing-image nudged elastic bands (NEBs) ran towards the likeliest neighbouring minima. A saddle was sought at each hump, and any that converged was relaxed down both sides, until saddles, or NEBs with no hump, joined the two ends, or a few rounds had run. The lowest hops found are given, with each sort of end in turn. Rates are from harmonic transition-state theory with quantum modes and no thermal expansion, times Skodje and Truhlar's tunnelling factor for a parabolic barrier. A prefactor is one saddle's rate divided by exp(−barrier/kT), so it includes the zero-point energy, which the barrier leaves out. Every method's rate has r²SCAN's prefactor, in which any other mode within 15 cm⁻¹ of zero counts as 15. The modes are the whole cell's, at the lower cutoff. Structures and charges are r²SCAN's. A way that was still unjoined after a few rounds of NEBs was dropped, unless those put it under every joined hop, in which case more were run. In, Ga and Zn count as bonded to O, F or N within 2.65, 2.35 and 2.5 Å, and to Cl within 0.35 more. Two anions are bonded within 2.1 Å, or 2.3 with Cl. A metal's count of O leaves out an added O₂. Its bond to O is broken or made if it passes that length by 0.15 Å on both sides.", "film's_making": "The film is modelled by 7 cubic, periodic and stoichiometric cells of 174 atoms, with no surface and no hydrogen of their own. A learned potential cooled each from a melt, at 10 K/ps from 1,900 to 700 K, at no pressure. 1 more of this film's cells was dropped for beginning to crystallise. r²SCAN relaxed the cells to zero pressure, though a cube keeps a shear stress of about 1 GPa, and aged them: it put a vacancy (neutral, and +2) or a proton at each O, or a hydride beside each metal atom, relaxed, undid that and relaxed again, and kept any form that was over 0.04 eV lower with no O–O or metal–metal bond. A wider search can still find lower ones. A sputtered or ALD film isn't made so, and its structure may differ.", "known_errors": "At 14 sites of seven such defects in two compositions, r²SCAN's search was repeated with about twice the starts and paths. Two, of F and Cl in an O's place, found lower starts and hadn't ended. Of the others' 14 lowest barriers, eight stayed within 0.05 eV, and six fell, by 3 to 23%, so a lower hop is often missed. Converged again in cells four times as large, in r²SCAN at the lower cutoff, 13 barriers moved by 0.06 eV (root mean square; 4% of their mean), and one of them by about 20%. Another, which moves 26 atoms, didn't converge there. At the same structures, 94 r²SCAN barriers, none of them O₂'s, differed in VASP by 0.05 eV (root mean square; 4% of their mean), and the oxide ion's by 9%. Against the RPA at the same structures, 131 barriers of F, Cl, N₂ and the oxide ion differed by 8% in r²SCAN, 4% in HSE06, 5% in DD-PBE0 and 14% in HISS (root mean squares, over their mean of 1.3 eV). But 31 of a peroxide were on average 5% under the RPA's in r²SCAN, and 28% over it in HSE06, 33% in DD-PBE0 and 55% in HISS. These defects' prefactors weren't tested, and nor was the harmonic approximation.", "lab_check": "We know of no measured barrier or rate that is surely this defect's, so these values are unchecked.", "cell": {"atoms": "In48 Ga12 Zn12 O102", "side_Å": 13.24, "film's_density_g/cm³": 6.37}, "site": "cell 7, site 169, an O that was chosen at random, apart from its cell's others", "charges": [{"charge": "−2", "start": {"it_is": "an oxide ion", "its_anions": [{"atom": "O", "its_metals_(and_how_many_O_each_has)": "In at 2.10 Å (5 O), In at 2.20 Å (6 O), In at 2.20 Å (6 O), In at 2.31 Å (6 O)", "Bader_charge_e": -1.3}]}, "other_charges'_lowest_forms,_with_electrons_at_the_conduction_edge": {"0": {"away_Å": 2.1, "over_this_start,_with_that_move_but_no_barrier_eV": {"r²SCAN": 1.17, "HSE06": 1.49, "DD-PBE0": 2.15, "HISS": 2.38, "HSE06, relaxed": 1.56}}, "−1": {"away_Å": 0.2, "over_this_start,_with_that_move_but_no_barrier_eV": {"r²SCAN": 0.87, "HSE06": 1.2, "DD-PBE0": 1.54, "HISS": 1.7, "HSE06, relaxed": 1.24}}}, "search": "22 relaxations at neighbouring places, 16 NEBs and 21 saddles, some of which may be the same", "hops": [{"hop": "the spare oxide ion moves on", "the_spare's_place_moves,_whichever_O_takes_it,_by_Å": 6.95, "saddles_on_the_way": 2, "film's_change": {"furthest_move": "O by 2.03 Å", "move_over_0.5_Å": "7 O", "bonds_broken": "7 In–O", "bonds_made": "9 In–O and 2 Zn–O"}, "saddle": {"its_unstable_mode_moves_most": "O", "moving_O's_metals": "In at 2.00 Å (5 O), In at 2.15 Å (6 O), In at 2.54 Å (6 O)", "atoms_within_3.5_Å_of_the_moving_O_xyz": "O 0.00 0.00 0.00; In -0.44 -1.68 1.00; In 0.34 2.03 -0.64; In 1.43 0.63 2.00; O -1.60 2.00 0.24; O 2.49 -0.74 0.77; O -0.44 -0.12 2.74; O 1.78 1.01 -1.92; In -2.74 0.32 -0.84; Zn 2.61 -0.74 -1.17; O -1.62 -0.38 -2.51; O -2.53 -1.21 1.19; O 1.89 2.29 0.78; O 1.14 -1.58 -2.44; In -2.20 0.89 2.11; O -1.34 -2.98 -0.50; In 0.28 0.33 -3.31", "imaginary_wavenumber_cm⁻¹": 102}, "end": {"it_is": "an oxide ion", "its_anions": [{"atom": "O", "its_metals_(and_how_many_O_each_has)": "Zn at 2.03 Å (4 O), In at 2.07 Å (5 O), In at 2.11 Å (6 O), In at 2.18 Å (6 O)", "Bader_charge_e": -1.28}]}, "end_over_the_start_eV": {"r²SCAN": 0.21, "HSE06": 0.19, "DD-PBE0": 0.19, "HISS": 0.13, "HSE06, relaxed": 0.18}, "barrier_eV": {"r²SCAN": 0.76, "HSE06": 0.81, "DD-PBE0": 0.81, "HISS": 0.8, "HSE06, relaxed": 0.82}, "barrier's_range_across_methods": {"eV": 0.06, "percent_of_their_mean": 8}, "zero-point_change_eV": 0.01, "rates": {"100 °C": {"prefactor_THz": 1.2, "log10_of_the_rate_per_second": {"r²SCAN": 1.8, "HSE06": 1.1, "DD-PBE0": 1.2, "HISS": 1.3, "HSE06, relaxed": 1.0}, "range_in_decades": 0.8}, "250 °C": {"prefactor_THz": 1.3, "log10_of_the_rate_per_second": {"r²SCAN": 4.8, "HSE06": 4.3, "DD-PBE0": 4.3, "HISS": 4.4, "HSE06, relaxed": 4.2}, "range_in_decades": 0.6}, "400 °C": {"prefactor_THz": 1.4, "log10_of_the_rate_per_second": {"r²SCAN": 6.4, "HSE06": 6.1, "DD-PBE0": 6.1, "HISS": 6.1, "HSE06, relaxed": 6.0}, "range_in_decades": 0.5}}}, {"hop": "the spare oxide ion moves on", "the_spare's_place_moves,_whichever_O_takes_it,_by_Å": 6.48, "saddles_on_the_way": 2, "film's_change": {"furthest_move": "O by 2.80 Å", "move_over_0.5_Å": "9 O and 2 In", "bonds_broken": "9 In–O and 1 Ga–O", "bonds_made": "8 In–O and 1 Ga–O"}, "saddle": {"its_unstable_mode_moves_most": "O", "moving_O's_metals": "In at 2.10 Å (6 O), In at 2.15 Å (6 O), Ga at 2.30 Å (5 O)", "atoms_within_3.5_Å_of_the_moving_O_xyz": "O 0.00 0.00 0.00; In 1.22 -0.47 -1.65; In -0.78 -1.99 0.25; Ga -1.52 0.28 -1.71; O -0.75 -1.44 -1.98; O 0.49 1.99 1.79; O -2.46 1.25 -0.35; In 0.98 0.08 2.64; O 2.27 1.28 -1.30; O -0.34 -1.52 2.47; In 1.39 2.61 0.04; O -0.33 1.27 -2.81; O -2.67 -1.25 1.21; In -1.56 2.30 1.57; O 2.78 -0.37 1.73; O 1.01 -3.17 0.65; O 3.03 -1.41 -0.97", "imaginary_wavenumber_cm⁻¹": 112}, "end": {"it_is": "an oxide ion", "its_anions": [{"atom": "O", "its_metals_(and_how_many_O_each_has)": "In at 2.09 Å (5 O), In at 2.11 Å (6 O), In at 2.16 Å (6 O)", "Bader_charge_e": -1.3}]}, "end_over_the_start_eV": {"r²SCAN": 0.94, "HSE06": 1.04, "DD-PBE0": 1.05, "HISS": 1.16, "HSE06, relaxed": 1.01}, "barrier_eV": {"r²SCAN": 1.12, "HSE06": 1.27, "DD-PBE0": 1.29, "HISS": 1.57, "HSE06, relaxed": 1.26}, "barrier's_range_across_methods": {"eV": 0.45, "percent_of_their_mean": 34}, "zero-point_change_eV": -0.06, "rates": {"100 °C": {"prefactor_THz": 27.0, "log10_of_the_rate_per_second": {"r²SCAN": -1.7, "HSE06": -3.7, "DD-PBE0": -4.0, "HISS": -7.7, "HSE06, relaxed": -3.5}, "range_in_decades": 6.0}, "250 °C": {"prefactor_THz": 21.0, "log10_of_the_rate_per_second": {"r²SCAN": 2.5, "HSE06": 1.1, "DD-PBE0": 0.9, "HISS": -1.7, "HSE06, relaxed": 1.2}, "range_in_decades": 4.3}, "400 °C": {"prefactor_THz": 19.0, "log10_of_the_rate_per_second": {"r²SCAN": 4.9, "HSE06": 3.8, "DD-PBE0": 3.6, "HISS": 1.6, "HSE06, relaxed": 3.9}, "range_in_decades": 3.3}}}], "barriers_of_the_other_hops_that_were_found,_in_r²SCAN_at_the_lower_cutoff_eV": [1.14, 1.38, 1.4]}, {"charge": "0", "start": {"it_is": "a peroxide ion", "bonds": ["O–O at 1.516 Å"], "its_anions": [{"atom": "O", "its_metals_(and_how_many_O_each_has)": "Zn at 2.04 Å (5 O), In at 2.20 Å (6 O), In at 2.46 Å (6 O)", "Bader_charge_e": -0.72}, {"atom": "O", "its_metals_(and_how_many_O_each_has)": "In at 2.10 Å (6 O), In at 2.35 Å (6 O)", "Bader_charge_e": -0.71}]}, "other_charges'_lowest_forms,_with_electrons_at_the_conduction_edge": {"−1": {"away_Å": 2.2, "over_this_start,_with_that_move_but_no_barrier_eV": {"r²SCAN": -0.3, "HSE06": -0.29, "DD-PBE0": -0.62, "HISS": -0.68, "HSE06, relaxed": -0.31}}, "−2": {"away_Å": 2.1, "over_this_start,_with_that_move_but_no_barrier_eV": {"r²SCAN": -1.17, "HSE06": -1.49, "DD-PBE0": -2.15, "HISS": -2.38, "HSE06, relaxed": -1.56}}}, "search": "36 relaxations at neighbouring places, 15 NEBs and 20 saddles, some of which may be the same", "hops": [{"hop": "the O–O bond passes to another pair of O", "saddles_on_the_way": 1, "film's_change": {"furthest_move": "O by 0.96 Å", "move_over_0.5_Å": "1 O"}, "saddle": {"its_unstable_mode_moves_most": "O", "bonds": ["O–O at 1.894 Å", "O–O at 1.983 Å"], "its_anions": [{"atom": "O", "its_metals_(and_how_many_O_each_has)": "In at 2.11 Å (6 O), In at 2.12 Å (6 O), In at 2.24 Å (7 O)", "Bader_charge_e": -1.01}, {"atom": "O", "its_metals_(and_how_many_O_each_has)": "Zn at 2.01 Å (5 O), In at 2.15 Å (6 O), In at 2.19 Å (6 O)", "Bader_charge_e": -1.03}, {"atom": "O", "its_metals_(and_how_many_O_each_has)": "In at 2.16 Å (6 O), In at 2.35 Å (6 O)", "Bader_charge_e": -0.68}], "moving_O's_metals": "In at 2.16 Å (6 O), In at 2.35 Å (6 O)", "atoms_within_3.5_Å_of_the_moving_O_xyz": "O 0.00 0.00 0.00; O -1.35 0.03 -1.33; O 1.59 -0.48 1.08; In -0.33 -1.36 1.64; In 0.40 2.31 -0.07; O 1.77 1.32 -1.39; Zn 2.57 -0.47 -0.68; O 1.15 -1.24 -2.12; In -0.84 -1.98 -1.81; O -1.44 2.29 0.87; In 0.21 0.70 -2.79; O -2.39 -0.67 1.69; O -1.27 -2.72 0.21; In -2.98 0.54 -0.10; O -0.22 0.19 3.24; O -0.57 2.64 -2.00; In 1.95 0.88 2.70; O 1.85 2.55 1.41", "imaginary_wavenumber_cm⁻¹": 300}, "end": {"it_is": "a peroxide ion", "bonds": ["O–O at 1.504 Å"], "its_anions": [{"atom": "O", "its_metals_(and_how_many_O_each_has)": "In at 2.23 Å (6 O), In at 2.33 Å (6 O)", "Bader_charge_e": -0.69}, {"atom": "O", "its_metals_(and_how_many_O_each_has)": "In at 2.17 Å (5 O), In at 2.19 Å (6 O), In at 2.34 Å (7 O)", "Bader_charge_e": -0.76}]}, "end_over_the_start_eV": {"r²SCAN": 0.32, "HSE06": 0.31, "DD-PBE0": 0.31, "HISS": 0.3, "HSE06, relaxed": 0.3}, "barrier_eV": {"r²SCAN": 0.7, "HSE06": 1.07, "DD-PBE0": 1.09, "HISS": 1.38, "HSE06, relaxed": 1.07}, "barrier's_range_across_methods": {"eV": 0.68, "percent_of_their_mean": 64}, "zero-point_change_eV": -0.03, "rates": {"100 °C": {"prefactor_THz": 10.0, "log10_of_the_rate_per_second": {"r²SCAN": 3.6, "HSE06": -1.4, "DD-PBE0": -1.8, "HISS": -5.6, "HSE06, relaxed": -1.5}, "range_in_decades": 9.2}, "250 °C": {"prefactor_THz": 8.6, "log10_of_the_rate_per_second": {"r²SCAN": 6.2, "HSE06": 2.7, "DD-PBE0": 2.4, "HISS": -0.4, "HSE06, relaxed": 2.6}, "range_in_decades": 6.6}, "400 °C": {"prefactor_THz": 8.0, "log10_of_the_rate_per_second": {"r²SCAN": 7.7, "HSE06": 4.9, "DD-PBE0": 4.7, "HISS": 2.6, "HSE06, relaxed": 4.9}, "range_in_decades": 5.1}}}], "barriers_of_the_other_hops_that_were_found,_in_r²SCAN_at_the_lower_cutoff_eV": [0.99, 1.16, 1.81, 1.84], "notes": ["In r²SCAN, HSE06, DD-PBE0, HISS and relaxed HSE06, another charge's lowest form lies under the top of every hop that was found, so it may sooner change its charge in a film that has free electrons. Doing so in place may take more."]}], "note_on_the_runs": "A run of rough relaxations has up to four, with the time of all and the steps of the longest.", "run_times": ["rough r²SCAN relaxations of a search, in our DFT code, 15 runs (175 atoms): 350 to 1,778 s each on 4 vCPUs (AMD EPYC, Intel Xeon).", "rough r²SCAN bands, with their saddles and descents, in our DFT code, 31 runs (175 atoms): 642 to 6,657 s each on 4 vCPUs (AMD EPYC, Intel Xeon).", "r²SCAN saddle search and single point, in our DFT code, 3 runs (175 atoms): 410 to 1,340 s each on 8 vCPUs (Intel Xeon).", "single points in HSE06, DD-PBE0, HISS, with the search for lower states, in our DFT code, 6 runs (175 atoms): 731 to 1,468 s each on 16 vCPUs (AMD EPYC, Intel Xeon).", "HSE06 saddle search and single point, in our DFT code, 3 runs (175 atoms): 763 to 1,438 s each on 16 vCPUs (AMD EPYC, Intel Xeon).", "r²SCAN relaxation and single point, in our DFT code, 3 runs (175 atoms): 283 to 548 s each on 8 vCPUs (Intel Xeon).", "HSE06 relaxation and single point, in our DFT code, 3 runs (175 atoms): 568 to 977 s each on 16 vCPUs (AMD EPYC, Intel Xeon).", "the whole cell's rough r²SCAN force constants, by finite differences, in our DFT code, 5 runs (175 atoms): 14,511 to 24,572 s each on 4 vCPUs (AMD EPYC, Intel Xeon)."]}